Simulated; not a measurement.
{"subject": "Diffusion of O as an interstitial along the coincidence interface of Al-terminated θ-CuAl2(001) with TiN(001)", "series": ["Interstitials diffusing along the coincidence interface of Al-terminated θ-CuAl2(001) with TiN(001), in which the moving element changes", "Diffusion of O as an interstitial along interfaces of CuAl2 (θ phase), in which the liner or cap changes"], "method": "Plane-wave PAW r²SCAN, at a cutoff of 540 eV, with no spin–orbit coupling, zero-point energy, tunnelling or entropy. The periodic cell has 136 sites and one defect, 8.5 Å from its images. Its size is fixed, as are the atoms at its second interface, 15.1 Å away through the CuAl2 and 8.5 Å on the other side. The perfect crystal's cell has 96 sites, and meshes that are about as dense. A learned potential proposed the defect's forms and the hops between them, some of several atoms at once, from 4.5 Å into the CuAl2, where heights are negative, to 1.0 Å beyond the interface. The guest wasn't tried on the sites of the TiN or inside that, where it may lie lower. An optimiser of ours then relaxed on r²SCAN's forces the forms that might be lowest, and the forms and saddles of the lowest routes, aiming at 0.03 eV/Å, on 5 k-points and with a Gaussian smearing of 0.25 eV. Those runs had no spin. Hops in which atoms pass from site to site in a ring round the cell, or that take an antisite about half its width from the rest of the defect, were left out. Each relaxed hop was traced from end to end, in steps that move no atom by more than about 1 Å, so a short one may have no points but its ends and its top. No frequencies were calculated. Each energy is a single point on 35 k-points, with a search for lower electronic states, extrapolated from a smearing of 0.15 eV. There the program solves a few k-points and interpolates to the rest, and the search's trials take a coarser mesh. The other methods are such single points on r²SCAN's deciding structures, on 35 k-points, scaled to their own volume of CuAl2: PBEsol (510 eV, lengths × 1.0011) and RPBE (510 eV, lengths × 1.0199). Lengths, charges and moments are r²SCAN's. A route is a chain of hops that carries O on without end, at least partly along the named direction, and its migration barrier is its highest point over that defect's lowest form. Each migration barrier counts from the lowest state in its own cell, so where the interface binds the mover it can have a higher one than the crystal and still carry more.", "known_errors": "In random cases without a gap, a second search, twice as hard and on another potential, changed the easiest direction's value by 0.03 eV on average (2% of the mean value), and by over 0.1 eV in 4 of 32, and the other direction's by 0.02 eV on average (1% of the mean value), and by over 0.1 eV in 3 of 32. In tests, mostly of metals' grain boundaries, a new search in a cell of about twice the area changed the easiest direction's value by 0.15 eV on average (8% of the mean value), and by over 0.1 eV in 7 of 12, and the other direction's by 0.13 eV on average (6% of the mean value), and by over 0.1 eV in 3 of 11. One ordered boundary or interface at 0 K isn't a real one, which is more disordered and has many routes.", "lab_check": "This sort missed its lab check, of activation energies along wires' interfaces. Differences between liners or caps were off by 0.39 eV, or 128% of their measured size. Real liners and caps are often amorphous, and ours are crystals.", "clean_interface": {"method": "r²SCAN", "surface_cells_of_wire_and_partner": [1, 4], "angle_between_their_shortest_lattice_vectors_deg": 0.0, "wire_strain_percent": 0, "partner_principal_strains_percent": [0.3, 0.3], "wire_thickness_A": 15.1, "partner_thickness_A": 8.5, "wire_atoms_in_a_full_layer": 12, "wire_atoms_added_at_the_interface": 0, "wires_outer_layers": [{"atoms": 8, "spacing_from_the_partners_first_layer_A": 2.02}, {"atoms": 4, "spacing_from_the_partners_first_layer_A": 3.23}], "pairs_across_the_interface": {"Al-N": {"shortest_A": 1.96, "within_2.3_A": {"pairs_per_nm2": 11.1, "mean_A": 1.96}}, "Al-Ti": {"shortest_A": 2.92, "within_3.37_A": {"pairs_per_nm2": 44.4, "mean_A": 2.97}}, "Cu-N": {"shortest_A": 3.82}, "Cu-Ti": {"shortest_A": 3.28, "within_3.5_A": {"pairs_per_nm2": 5.6, "mean_A": 3.28}}}, "work_of_separation_J_m2": 1.68, "work_of_adhesion_against_a_perfect_face_J_m2": 1.68, "work_of_parting_one_layer_within_the_wire_J_m2": 2.53, "found_by": "learned potentials' searches over translations and the number of the wire's formula units, with the lowest forms relaxed in r²SCAN. The orientation and termination were chosen, and the interface was kept sharp."}, "in_the_perfect_crystal": [{"defect": "O as an interstitial", "searched": {"PET-MAD": {"starts": 27, "forms": 2, "paths": 23}, "r²SCAN": {"forms": 1, "paths": 1}}, "forms": [{"form": "A", "O": {"neighbours_A": {"Al": [1.92, 1.92, 1.92, 1.92]}, "next_atom_beyond_those_A": 3.07, "Voronoi_volume_A3": 10.5}, "over_the_lowest_form_eV": {"r²SCAN": 0.0}}], "main_hops": [{"hop": 1, "between_forms": ["A", "A"], "atoms_that_move_A": [["O", 2.4]], "O_at_the_top": {"neighbours_A": {"Al": [1.76, 1.76, 1.98]}, "next_atom_beyond_those_A": 2.66, "Voronoi_volume_A3": 10.8, "Bader_charge_e": -1.82}, "top_over_its_two_ends_eV": {"r²SCAN": [1.36, 1.36]}, "top_over_the_lowest_form_eV": {"r²SCAN": 1.36}}], "lowest_route_in_any_direction": {"hops_in_a_repeat": 2, "repeat_A": 4.8, "highest_hop": 1, "migration_barrier_eV": {"r²SCAN": 1.36, "PBEsol": 1.18, "RPBE": 1.07}}}], "at_the_interface": [{"defect": "O as an interstitial", "searched": {"PET-MAD": {"starts": 59, "forms": 8, "paths": 101}, "r²SCAN": {"forms": 2, "paths": 6, "further_tops_looked_at": 11}}, "forms": [{"form": "A", "O": {"height_A": -0.87, "neighbours_A": {"Al": [1.89, 1.89, 1.96], "Ti": [2.02]}, "next_atom_beyond_those_A": 2.63, "Voronoi_volume_A3": 10.4, "Bader_charge_e": -1.75}, "over_the_lowest_form_eV": {"r²SCAN": 0.0}}, {"form": "B", "O": {"height_A": -0.86, "neighbours_A": {"Al": [1.89, 1.89, 1.96], "Ti": [2.02]}, "next_atom_beyond_those_A": 2.63, "Voronoi_volume_A3": 10.3, "Bader_charge_e": -1.75}, "over_the_lowest_form_eV": {"r²SCAN": 0.0}}], "main_hops": [{"hop": 1, "between_forms": ["B", "A"], "atoms_that_move_A": [["Al", 0.53]], "Al_at_the_top": {"height_A": -1.3, "neighbours_A": {"N": [2.3], "Cu": [2.44, 2.44]}, "next_atom_beyond_those_A": 2.75, "Voronoi_volume_A3": 15.2}, "top": "A saddle that converged only to 0.15 eV/Å.", "top_over_its_two_ends_eV": {"r²SCAN": [0.02, 0.02]}, "top_over_the_lowest_form_eV": {"r²SCAN": 0.02}}, {"hop": 2, "between_forms": ["A", "B"], "atoms_that_move_A": [["O", 4.0]], "O_at_the_top": {"height_A": -0.85, "neighbours_A": {"Al": [1.79, 2.07, 2.11], "Cu": [2.01], "Ti": [2.05]}, "next_atom_beyond_those_A": 2.57, "Voronoi_volume_A3": 9.3}, "top_over_its_two_ends_eV": {"r²SCAN": [2.08, 2.08]}, "top_over_the_lowest_form_eV": {"r²SCAN": 2.08}}], "lowest_route_along_[010]": {"hops_in_a_repeat": 4, "repeat_A": {"[010]": 6.0, "[-100]": 0.0}, "highest_hop": 2, "migration_barrier_eV": {"r²SCAN": 2.08, "PBEsol": 1.94, "RPBE": 1.84}}, "lowest_route_along_[-100]": {"hops_in_a_repeat": 4, "repeat_A": {"[010]": 0.0, "[-100]": 6.0}, "highest_hop": 2, "migration_barrier_eV": {"r²SCAN": 2.08, "PBEsol": 1.94, "RPBE": 1.84}}}], "result": {"in the perfect crystal": {"migration_barrier_eV": {"r²SCAN": 1.36, "PBEsol": 1.18, "RPBE": 1.07}}, "along [010]": {"migration_barrier_eV": {"r²SCAN": 2.08, "PBEsol": 1.94, "RPBE": 1.84}}, "along [-100]": {"migration_barrier_eV": {"r²SCAN": 2.08, "PBEsol": 1.94, "RPBE": 1.84}}, "segregation_energy_eV_negative_if_bound": {"r²SCAN": -0.26, "PBEsol": -0.35, "RPBE": -0.29}, "easiest_top_over_the_lowest_state_in_the_perfect_crystal_eV": {"r²SCAN": 1.82, "PBEsol": 1.59, "RPBE": 1.55}, "easiest_direction_less_the_perfect_crystal_eV": {"r²SCAN": 0.72, "PBEsol": 0.76, "RPBE": 0.77}, "agreement": "The methods agree on the sign. In r²SCAN, PBEsol and RPBE the migration barrier is higher along the interface. They span 0.05 eV, or 6% of the largest.", "with_the_segregation_energy_counted": {"about": "That difference plus the segregation energy is the change in the activation energy of the flux that this defect carries, while it's dilute and in equilibrium with the perfect crystal. A strongly bound one soon fills its sites, and then gains less. Another defect may carry more.", "easiest_direction_less_the_perfect_crystal_eV": {"r²SCAN": 0.46, "PBEsol": 0.41, "RPBE": 0.48}, "agreement": "The methods agree on the sign. In r²SCAN, PBEsol and RPBE that flux has a higher activation energy along the interface. They span 0.07 eV, or 15% of the largest."}, "log10_rates": {"about": "The common logarithm of (kT/h) exp(−E/kT), per second, with that migration barrier as E. The prefactor is assumed, and entropies and correlation are left out, so it may be off by a few powers of ten. It's for a defect that is already there.", "at_100_C": {"easiest direction": {"r²SCAN": -15.2, "PBEsol": -13.3, "RPBE": -12.0, "spread": 3.2}, "perfect crystal": {"r²SCAN": -5.5, "PBEsol": -3.0, "RPBE": -1.6, "spread": 3.9}}, "at_400_C": {"easiest direction": {"r²SCAN": -2.4, "PBEsol": -1.4, "RPBE": -0.6, "spread": 1.8}, "perfect crystal": {"r²SCAN": 3.0, "PBEsol": 4.3, "RPBE": 5.1, "spread": 2.1}}}}, "structures": {"of": "O as an interstitial, at the interface, relaxed in r²SCAN", "cell_A": [[6.0007, 6.0007, 0.0], [-6.0007, 6.0007, 0.0], [0.0, 0.0, 23.5933]], "interface_at_z_A": 11.8, "symbols": "Cu Cu Al Al Al Al Ti N Ti N Ti N Ti N Cu Cu Al Al Al Al Ti N Ti N Ti N Ti N Cu Cu Al Al Al Al Cu Cu Al Al Al Al Cu Cu Al Al Al Al Cu Cu Al Al Al Al Cu Cu Al Al Al Al Ti N Ti N Ti N Ti N Ti N Ti N Ti N Ti N Ti N Ti N Ti N Ti N Cu Cu Al Al Al Al Cu Cu Al Al Al Al Cu Cu Al Al Al Al Cu Cu Al Al Al Al Cu Cu Al Al Al Al Ti N Ti N Ti N Ti N Ti N Ti N Ti N Ti N Ti N Ti N Ti N Ti N O", "lowest_form_A": [[0.0, 0.0, 21.01], [3.0, 3.0, 21.01], [1.0, 2.01, 22.21], [5.01, 4.0, 22.21], [4.0, 1.0, 22.21], [2.01, 5.01, 22.21], [4.49, 1.49, 19.11], [3.0, 0.0, 19.08], [4.51, 4.49, 19.11], [3.0, 3.0, 19.1], [1.51, 4.51, 19.11], [0.0, 3.0, 19.08], [1.49, 1.51, 19.11], [0.0, 0.0, 19.1], [0.0, 6.0, 21.01], [3.0, 9.0, 21.01], [1.0, 8.01, 22.21], [5.01, 10.0, 22.21], [4.0, 7.0, 22.21], [2.01, 11.01, 22.21], [4.49, 7.49, 19.11], [3.0, 6.0, 19.08], [4.51, 10.49, 19.11], [3.0, 9.0, 19.1], [1.51, 10.51, 19.11], [0.0, 9.0, 19.08], [1.49, 7.51, 19.11], [0.0, 6.0, 19.1], [3.0, 3.0, 23.42], [-0.0, 0.0, 23.42], [3.95, 5.04, 1.02], [2.04, 0.96, 1.02], [0.95, 3.95, 1.01], [5.04, 2.04, 1.02], [-0.01, -0.01, 2.22], [2.99, 3.0, 2.23], [0.95, 2.02, 3.42], [5.03, 3.95, 3.41], [3.95, 0.96, 3.41], [2.02, 5.02, 3.42], [2.98, 2.98, 4.63], [-0.02, -0.01, 4.62], [3.94, 5.02, 5.82], [2.03, 0.94, 5.83], [0.94, 3.94, 5.83], [5.02, 2.02, 5.84], [-0.03, -0.01, 7.04], [2.98, 2.99, 7.06], [0.94, 2.03, 8.19], [5.04, 3.93, 8.17], [3.92, 0.93, 8.19], [2.04, 5.04, 8.17], [2.99, 3.0, 9.56], [-0.02, -0.0, 9.54], [4.38, 4.66, 10.76], [1.69, 1.32, 10.72], [1.4, 4.41, 10.77], [4.9, 1.9, 10.62], [3.03, 0.02, 12.93], [1.49, 4.5, 12.73], [3.02, 2.97, 12.83], [1.51, 1.49, 12.69], [0.0, 3.01, 12.85], [4.5, 1.51, 12.66], [0.0, 0.0, 12.86], [4.5, 4.51, 12.74], [1.5, 4.5, 14.86], [0.0, 3.0, 14.89], [1.49, 1.51, 14.88], [0.0, 0.0, 14.9], [4.51, 1.52, 14.87], [3.0, 0.0, 14.93], [4.49, 4.52, 14.87], [3.0, 3.0, 14.89], [0.0, 3.0, 16.99], [4.5, 1.5, 17.04], [0.01, -0.0, 17.01], [4.5, 4.5, 17.04], [3.0, 0.0, 16.99], [1.5, 4.5, 17.03], [3.0, 3.0, 17.0], [1.5, 1.5, 17.04], [3.0, 9.0, 23.42], [-0.0, 6.0, 23.42], [3.95, 11.04, 1.02], [2.04, 6.96, 1.02], [0.95, 9.95, 1.01], [5.04, 8.04, 1.02], [-0.01, 5.99, 2.23], [2.99, 8.99, 2.22], [0.95, 8.02, 3.41], [5.03, 9.96, 3.42], [3.95, 6.96, 3.4], [2.03, 11.03, 3.41], [2.99, 8.98, 4.62], [-0.02, 5.99, 4.63], [3.94, 11.03, 5.83], [2.02, 6.94, 5.82], [0.93, 9.93, 5.8], [5.03, 8.03, 5.83], [-0.02, 5.98, 7.06], [2.98, 8.97, 7.04], [0.93, 8.04, 8.17], [5.03, 9.94, 8.19], [3.92, 6.92, 8.17], [2.02, 11.02, 8.11], [3.0, 8.98, 9.54], [0.0, 6.0, 9.56], [4.32, 10.7, 10.72], [1.64, 7.39, 10.76], [1.44, 10.45, 10.77], [4.63, 7.64, 10.75], [3.0, 6.0, 12.85], [1.48, 10.49, 12.76], [3.0, 9.01, 12.86], [1.51, 7.5, 12.74], [-0.01, 9.0, 12.87], [4.5, 7.51, 12.72], [-0.04, 6.03, 12.83], [4.49, 10.52, 12.69], [1.48, 10.49, 14.9], [0.0, 9.0, 14.9], [1.51, 7.49, 14.87], [0.0, 6.0, 14.89], [4.5, 7.5, 14.86], [3.0, 6.0, 14.89], [4.51, 10.49, 14.88], [3.0, 9.0, 14.9], [0.0, 9.0, 17.0], [4.5, 7.5, 17.04], [-0.0, 6.0, 17.01], [4.5, 10.5, 17.04], [3.0, 6.0, 17.0], [1.5, 10.5, 17.04], [3.0, 9.01, 17.01], [1.5, 7.5, 17.04], [-3.18, 5.83, 10.93]], "top_of_the_easiest_route_A": [[0.0, 0.0, 21.01], [3.0, 3.0, 21.01], [1.0, 2.01, 22.21], [5.01, 4.0, 22.21], [4.0, 1.0, 22.21], [2.01, 5.01, 22.21], [4.49, 1.49, 19.11], [3.0, 0.0, 19.08], [4.51, 4.49, 19.11], [3.0, 3.0, 19.1], [1.51, 4.51, 19.11], [0.0, 3.0, 19.08], [1.49, 1.51, 19.11], [0.0, 0.0, 19.1], [0.0, 6.0, 21.01], [3.0, 9.0, 21.01], [1.0, 8.01, 22.21], [5.01, 10.0, 22.21], [4.0, 7.0, 22.21], [2.01, 11.01, 22.21], [4.49, 7.49, 19.11], [3.0, 6.0, 19.08], [4.51, 10.49, 19.11], [3.0, 9.0, 19.1], [1.51, 10.51, 19.11], [0.0, 9.0, 19.08], [1.49, 7.51, 19.11], [0.0, 6.0, 19.1], [3.01, 3.0, 23.42], [0.01, -0.01, 23.4], [3.97, 5.03, 1.0], [2.06, 0.94, 0.99], [0.97, 3.94, 1.0], [5.06, 2.03, 1.0], [0.03, -0.02, 2.18], [3.02, 2.98, 2.21], [0.99, 2.0, 3.39], [5.08, 3.93, 3.37], [4.0, 0.93, 3.39], [2.07, 5.01, 3.39], [3.04, 2.95, 4.61], [0.04, -0.05, 4.56], [4.01, 4.97, 5.77], [2.1, 0.9, 5.78], [1.0, 3.91, 5.79], [5.08, 1.98, 5.81], [0.07, -0.06, 6.97], [3.05, 2.93, 7.02], [1.02, 1.97, 8.12], [5.12, 3.88, 8.11], [3.99, 0.89, 8.16], [2.03, 4.94, 8.15], [3.02, 2.96, 9.56], [0.09, -0.12, 9.46], [4.53, 4.48, 10.77], [1.58, 1.4, 10.77], [1.45, 4.43, 10.77], [4.61, 1.57, 10.76], [3.0, 0.02, 12.87], [1.5, 4.5, 12.73], [2.99, 3.0, 12.85], [1.49, 1.5, 12.75], [-0.02, 2.99, 12.82], [4.5, 1.5, 12.73], [-0.04, 0.03, 12.9], [4.49, 4.5, 12.76], [1.49, 4.5, 14.86], [-0.0, 3.01, 14.9], [1.5, 1.51, 14.88], [-0.01, 0.01, 14.92], [4.5, 1.5, 14.88], [2.99, 0.0, 14.91], [4.49, 4.5, 14.89], [2.99, 3.0, 14.9], [-0.0, 3.0, 17.01], [4.5, 1.5, 17.04], [-0.01, 0.01, 17.02], [4.5, 4.5, 17.04], [3.0, 0.0, 17.01], [1.5, 4.5, 17.03], [2.99, 3.01, 17.01], [1.5, 1.51, 17.04], [3.01, 9.0, 23.4], [0.0, 5.99, 23.41], [3.97, 11.03, 1.0], [2.06, 6.94, 0.98], [0.96, 9.94, 0.98], [5.07, 8.03, 0.99], [0.03, 5.98, 2.2], [3.02, 8.97, 2.18], [0.99, 8.0, 3.37], [5.08, 9.94, 3.36], [4.0, 6.92, 3.35], [2.07, 11.01, 3.35], [3.04, 8.95, 4.54], [0.03, 5.96, 4.59], [4.01, 11.0, 5.76], [2.08, 6.88, 5.74], [0.98, 9.9, 5.73], [5.12, 7.99, 5.74], [0.04, 5.96, 7.03], [3.05, 8.94, 6.87], [1.02, 7.98, 8.1], [5.14, 9.91, 8.08], [3.99, 6.72, 7.99], [2.12, 10.97, 8.06], [3.29, 8.68, 9.13], [0.01, 5.98, 9.58], [4.45, 10.39, 10.74], [1.65, 7.49, 10.75], [1.44, 10.58, 10.88], [4.66, 7.39, 10.71], [3.0, 6.01, 12.82], [1.47, 10.53, 12.83], [3.01, 9.0, 12.95], [1.49, 7.52, 12.72], [-0.03, 9.0, 12.88], [4.48, 7.52, 12.7], [-0.0, 5.99, 12.85], [4.47, 10.5, 12.71], [1.48, 10.51, 14.92], [-0.01, 9.0, 14.92], [1.49, 7.5, 14.88], [-0.0, 6.0, 14.89], [4.49, 7.5, 14.88], [2.99, 6.0, 14.89], [4.5, 10.51, 14.88], [2.99, 9.01, 14.95], [-0.0, 9.0, 17.01], [4.5, 7.5, 17.04], [0.0, 6.0, 17.0], [4.5, 10.5, 17.04], [3.0, 6.0, 17.01], [1.5, 10.51, 17.05], [3.0, 9.0, 17.01], [1.5, 7.5, 17.04], [-3.33, 3.28, 10.94]]}, "run_times": ["search for forms and paths on the learned potential PET-MAD (137 atoms): 1,692 s on 16 vCPUs (AMD EPYC).", "r²SCAN relaxations of forms, paths and saddles in the DFT code, 7 runs (137 atoms): 26 to 86 s each on one H100.", "force constants on the learned potential PET-MAD, from which DFT's optimiser starts, 5 runs (137 atoms): 39 to 80 s each on 8 vCPUs (AMD EPYC).", "search for forms and paths on the learned potential PET-MAD, 9 runs (97 to 137 atoms): 2 to 705 s each on 8 vCPUs (AMD EPYC, Intel Xeon).", "r²SCAN single point, with a search for lower electronic states, in the DFT code, 5 runs (137 atoms): 38 to 61 s each on one H100.", "PBEsol stresses of the perfect crystal, for its lattice, in the DFT code (6 atoms): 51 s on 16 vCPUs (AMD EPYC).", "PBEsol single point, with a search for lower electronic states, in the DFT code, 3 runs (137 atoms): 23 to 24 s each on one H100.", "RPBE stresses of the perfect crystal, for its lattice, in the DFT code (6 atoms): 49 s on 16 vCPUs (AMD EPYC).", "RPBE single point, with a search for lower electronic states, in the DFT code, 2 runs (137 atoms): 21 to 24 s each on one H100.", "RPBE single point, with a search for lower electronic states, in the DFT code, 2 runs (136 to 137 atoms): 194 to 399 s each on 16 vCPUs (AMD EPYC, AMD EPYC 9755).", "r²SCAN single point, with a search for lower electronic states, in the DFT code (136 atoms): 1,270 s on 16 vCPUs (Intel Xeon Platinum 8488C).", "PBEsol single point, with a search for lower electronic states, in the DFT code (136 atoms): 273 s on 16 vCPUs (AMD EPYC).", "r²SCAN relaxations of forms, paths and saddles in the DFT code, 2 runs (97 atoms): 305 to 797 s each on 8 vCPUs (AMD EPYC).", "r²SCAN single point, with a search for lower electronic states, in the DFT code, 3 runs (96 to 97 atoms): 567 to 1,043 s each on 8 vCPUs (AMD EPYC, Intel Xeon).", "PBEsol single point, with a search for lower electronic states, in the DFT code, 3 runs (96 to 97 atoms): 271 to 347 s each on 8 vCPUs (AMD EPYC, Intel Xeon).", "RPBE single point, with a search for lower electronic states, in the DFT code, 3 runs (96 to 97 atoms): 272 to 378 s each on 8 vCPUs (AMD EPYC, Intel Xeon)."]}